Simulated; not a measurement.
{"series": "Adsorption of the compounds MCl4 on diamond(100)-(2×1), with one H on each dimer atom, beyond DFT", "what_changes": "the central atom M", "about": "These values are gathered from the members' own records, and the series may have further members that aren't given here. A pair of members is compared in the methods that have both. The methods disagree on it if two put it in opposite orders, each by more than any stated margin, and it's otherwise too close to tell if one is within that margin. Signs are counted likewise. A percentage is null where the mean size is within the margin. Agreement between methods doesn't show that they're right.", "quantities": [{"quantity": "adsorption energy, in eV", "methods_and_checks": ["Plane-wave PAW DFT, with one adsorbate in a periodic slab's cell. A learned potential proposed the poses, r²SCAN+rVV10 relaxed the best, and the other functionals took its lowest structure, which they relaxed again on metals and left as it was elsewhere, so another form may be lower in them. Each value is for the lowest structure found in which the adsorbate stays whole, counted from the clean slab and the free adsorbate, and is negative for binding. A member that reacted in every start, or in effect in its lowest structure, is missing. Reactions weren't searched for and no barrier was calculated, so a member with no remark on a lower product may be only metastable too. Members can also differ in their cell, as each one's coverage shows, and unlike surfaces in their slab's thickness and in how fully they're ended. The methods beyond DFT are single points on r²SCAN+rVV10's structures. The RPA takes the whole slab and PBEsol's orbitals, and rSE adds renormalised single excitations. A CCSD(T)-corrected value is RPA+rSE's on the slab, or failing that r²SCAN+rVV10's, plus CCSD(T)'s difference from it on a capped cluster."], "members": [{"member": "SiCl4", "note": "1.0 per nm²; no bond to the surface; in r²SCAN+rVV10 its class is unchecked against measurements; in CCSD(T) its class is unchecked against measurements; a value beyond DFT has a doubt", "CCSD(T)-corrected": -0.32, "RPA+rSE": -0.33, "RPA": -0.27, "r²SCAN+rVV10": -0.35, "rev-vdW-DF2": -0.3, "RPBE-D3": -0.33, "HSE06-D3": -0.41, "ωB97M-V": -0.42}, {"member": "HfCl4", "note": "1.0 per nm²; no bond to the surface; in r²SCAN+rVV10 its class is unchecked against measurements; in CCSD(T) its class is unchecked against measurements", "CCSD(T)-corrected": -0.38, "RPA+rSE": -0.39, "RPA": -0.31, "r²SCAN+rVV10": -0.39, "rev-vdW-DF2": -0.33, "RPBE-D3": -0.38, "HSE06-D3": -0.49, "ωB97M-V": -0.47}], "agreement": {"margin": 0.05, "all methods": {"on_each_member's_sign": {"agree": 2, "disagree": 0}, "on_each_pair's_order": {"agree": 0, "disagree": 0, "too_close_to_tell": 1}}, "RPA+rSE against CCSD(T)-corrected": {"on_each_member's_sign": {"agree": 2, "disagree": 0}, "on_each_pair's_order": {"agree": 1, "disagree": 0}, "mean_difference": -0.01, "mean_absolute_difference_as_percent_of_the_mean_size": 2.9, "mean_absolute_difference_in_changes_between_members_as_percent_of_their_mean_size": 0.0}, "RPA against CCSD(T)-corrected": {"on_each_member's_sign": {"agree": 2, "disagree": 0}, "on_each_pair's_order": {"agree": 0, "disagree": 0, "too_close_to_tell": 1}, "mean_difference": 0.06, "mean_absolute_difference_as_percent_of_the_mean_size": 17.1, "mean_absolute_difference_in_changes_between_members_as_percent_of_their_mean_size": 33.3}, "r²SCAN+rVV10 against CCSD(T)-corrected": {"on_each_member's_sign": {"agree": 2, "disagree": 0}, "on_each_pair's_order": {"agree": 0, "disagree": 0, "too_close_to_tell": 1}, "mean_difference": -0.02, "mean_absolute_difference_as_percent_of_the_mean_size": 5.7, "mean_absolute_difference_in_changes_between_members_as_percent_of_their_mean_size": 33.3}, "rev-vdW-DF2 against CCSD(T)-corrected": {"on_each_member's_sign": {"agree": 2, "disagree": 0}, "on_each_pair's_order": {"agree": 0, "disagree": 0, "too_close_to_tell": 1}, "mean_difference": 0.035, "mean_absolute_difference_as_percent_of_the_mean_size": 10.0, "mean_absolute_difference_in_changes_between_members_as_percent_of_their_mean_size": 50.0}, "RPBE-D3 against CCSD(T)-corrected": {"on_each_member's_sign": {"agree": 2, "disagree": 0}, "on_each_pair's_order": {"agree": 0, "disagree": 0, "too_close_to_tell": 1}, "mean_difference": -0.005, "mean_absolute_difference_as_percent_of_the_mean_size": 1.4, "mean_absolute_difference_in_changes_between_members_as_percent_of_their_mean_size": 16.7}, "HSE06-D3 against CCSD(T)-corrected": {"on_each_member's_sign": {"agree": 2, "disagree": 0}, "on_each_pair's_order": {"agree": 1, "disagree": 0}, "mean_difference": -0.1, "mean_absolute_difference_as_percent_of_the_mean_size": 28.6, "mean_absolute_difference_in_changes_between_members_as_percent_of_their_mean_size": 33.3}, "ωB97M-V against CCSD(T)-corrected": {"on_each_member's_sign": {"agree": 2, "disagree": 0}, "on_each_pair's_order": {"agree": 0, "disagree": 0, "too_close_to_tell": 1}, "mean_difference": -0.095, "mean_absolute_difference_as_percent_of_the_mean_size": 27.1, "mean_absolute_difference_in_changes_between_members_as_percent_of_their_mean_size": 16.7}}}]}